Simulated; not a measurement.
{"formula": "RaNH", "space_group": "I4mm", "property": "band gap", "method": {"name": "HSE06, without phonons or spin–orbit coupling, but for the values that name the coupling", "program": "dft", "known_error": "In our tests on 150 semiconductors to which it gave 1 to 4 eV, HSE06 missed the measured gap by 0.3 eV on average, and was up to about 1 eV too narrow in ionic ones."}, "notes": ["The change that spin–orbit coupling makes to the gap is from HSE06 made self-consistent with it.", "In our tests on 16 gaps under 4 eV, HSE06 with the coupling was 0.2 eV narrower than measured on average, and it can be 1 eV narrower in an ionic crystal.", "Coordinates of k are in the reciprocal axes of the conventional cell.", "The remaining notes are on the crystal's structure and ground state.", "Nearly all the compounds of Ra from which the hull is built are copies of like elements' compounds, so a missing competing phase is likelier than usual."], "structure": {"cell": {"a": 4.194, "c": 6.555}, "sites": [["Ra", "2a", 0, 0, 0], ["N", "2a", 0, 0, 0.4012], ["H", "2a", 0, 0, 0.5592]], "relaxed_in": "r²SCAN", "starting_structure": "a guess, made by putting other elements into another crystal's structure, with its cell estimated from like compounds, by learned potentials and a fit to DFT's volumes"}, "values": {"band_gap_eV": 1.86, "gap_type": "indirect", "valence_top_at": "zone-boundary point k = (0.5, 0.5, 0)", "conduction_bottom_at": "Γ", "least_direct_gap_eV": 2.42, "least_direct_gap_at": "Γ", "band_gap_with_spin_orbit_eV": 1.72, "least_direct_gap_with_spin_orbit_eV": 2.34}, "ground_state": {"method": "r²SCAN", "program": "dft", "energy_above_hull_meV_per_atom": 0, "band_gap_eV": 1.24, "band_gap_with_spin_orbit_eV": 1.17, "magnetic_order": "none"}, "run_times": {"this_property": ["HSE06 single point with band energies, 2 runs (3 atoms): 4 s (75 k-points, bands at 2 k-points) and 11 s (245 k-points, bands at 3 k-points) on 16 vCPUs (Intel Xeon).", "HSE06+SOC single point with band energies (3 atoms, 75 k-points, bands at 2 k-points): 3.6 min on 16 vCPUs (Intel Xeon).", "Together these used 62 vCPU-minutes."]}}